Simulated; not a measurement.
{"title": "P dissolved in Mo₂C, between its sites and at its vacancies", "series": ["Light impurities in Mo₂C, at C vacancies", "Light impurities in Mo₂C, at Mo vacancies", "Light impurities in Mo₂C, between the sites", "P in conducting carbides, at vacancies", "P in conducting carbides, between the sites"], "method": "Plane-wave PAW DFT in VASP 6.6.1, in a neutral periodic cell of the ideal crystal, of fixed size, with no spin–orbit coupling. The supercells have no spin, though PBEsol tested the guest's main structures for a moment. The learned potentials PET-OMat-S 1.0 and PET-MAD-S 1.6 proposed structures and shaped the optimiser's steps, and give none of the values. r²SCAN relaxed them with quicker settings: a coarse 2×2×2 k-mesh, a smearing of 0.2 eV, a cutoff of 400 eV, and softer PAW datasets, some with fewer semicore shells. Those also gave the guest's force constants, by central differences with the host held still. Its final energies are single points at 500 eV, with the recommended or harder datasets, on a 5×5×4 mesh in the coarse mesh's density (Harris's energy), extrapolated from a smearing of 0.1 eV to none. For those each structure was given any symmetry that it had within 0.1 Å, and stretched to those datasets' lattice, which was relaxed at 800 eV. r²SCAN+rVV10, PBEsol and RPBE gave single points at those structures on the coarse mesh, stretched to each one's own lattice (for r²SCAN+rVV10 only to first order, by the pressure), and take r²SCAN's correction for the mesh and its force constants. Each relaxed its own gases and elements.", "search": "Each potential relaxed the guest from starts all over the crystal and within 2.8 Å of each vacancy, and shook the lowest forms. Forms with a neighbour of another element in the vacancy, and the guest at that neighbour's site, were also sought. r²SCAN screened the unlike low ones by single points, and relaxed the likeliest. A lower form can be missed, and the guest meets no other defect or guest. Twenty random cases were searched again, harder and from another seed but with the same potentials. They gave no lower interstitial, and one trap that was 0.04 eV lower. ", "definitions": "A solution energy is that of putting one guest atom in the crystal, in the lowest form found, and is positive where that costs energy. It's static unless it has the zero-point energies, of the guest and the gas alone. At a vacancy the guest may take the empty site or lie beside it, and the removed atom joins its own pure element (diamond; body-centred cubic Mo), so those energies are lower in a crystal that is poor in that element, and the sites are not for one equilibrium. A binding energy is that gained when an interstitial guest meets a vacancy that is already there. A solubility is the guests per host atom in equilibrium with 1 bar of each named gas, for an ideal gas and guests that don't meet. Above about −2 it only says how far the guest's activity must fall for the solution to be dilute, and any compound that the guest forms with the host would cap it. Values at a temperature count the guest's own harmonic vibrations and its equivalent places, but not the host's vibrations, expansion, melting or changes of phase, which can be worth a decade or two. A relaxation volume is the defect's swelling of the crystal at a fixed shape: the rise in the cell's pressure times its volume, over the bulk modulus for an even scaling of the perfect crystal. A free crystal's can differ much where the crystal is anisotropic or its atoms shift under pressure, and a small one even in sign. The strain energy is roughly what the even swelling would release, and hasn't been taken off.", "known_errors": "We found no sound measurement for this sort of guest and host, so these values are unchecked. In tests, a still finer mesh moved solution and binding energies by up to 0.07 eV (6%) in eight cases, harder datasets at 600 eV by up to 0.04 eV (1%) in six, and a self-consistent density moved five solution energies by up to 0.03 eV (1%). Seventeen metals' vacancies were within 3% of a second program's. The fine mesh's own correction can be 0.6 eV (20 to 60%), so the other methods, which borrow it, aren't wholly independent. The cell's size wasn't tested. Relaxation volumes come from the coarse mesh, and were up to 12% off for five interstitials, and probably about 20% for copper's vacancy, though one doubtful test gave 50%.", "doubts": ["Some of these results are doubtful; see the notes after them."], "host": {"name": "Mo₂C", "structure": "anti-α-PbO₂ type", "space_group": "Pbcn (60)", "r²SCAN lattice constants, Å": [4.728, 6.056, 5.215], "r²SCAN bulk modulus, under a uniform stretch with no relaxation, GPa": 315, "supercell": "144 sites, about 12 Å or more from their images", "formation energy, eV per atom": {"r²SCAN": -0.17, "r²SCAN+rVV10": -0.17, "PBEsol": -0.2, "RPBE": -0.18}, "r²SCAN mean Bader charges, e": {"Mo": 0.77, "C": -1.54}}, "forms": {"as an interstitial": {"solution energy, eV": {"from P₂ gas": {"static": {"r²SCAN": 1.7, "r²SCAN+rVV10": 1.57, "PBEsol": 1.52, "RPBE": 2.02}, "with zero-point energies": {"r²SCAN": 1.76, "r²SCAN+rVV10": 1.63, "PBEsol": 1.58, "RPBE": 2.08}}, "from PH₃, leaving H₂": {"static": {"r²SCAN": 2.68, "r²SCAN+rVV10": 2.55, "PBEsol": 2.59, "RPBE": 2.82}, "with zero-point energies": {"r²SCAN": 2.52, "r²SCAN+rVV10": 2.39, "PBEsol": 2.44, "RPBE": 2.68}}}, "agreement": "r²SCAN, r²SCAN+rVV10, PBEsol and RPBE put the static solution energy from P₂ gas from 1.52 to 2.02 eV, a spread of 29% of r²SCAN's value.", "log₁₀ of the solubility in this form": {"under P₂": {"100 °C": {"r²SCAN": -29.1, "r²SCAN+rVV10": -27.3, "PBEsol": -26.5, "RPBE": -33.2}, "400 °C": {"r²SCAN": -18.4, "r²SCAN+rVV10": -17.4, "PBEsol": -16.9, "RPBE": -20.6}, "800 °C": {"r²SCAN": -13.4, "r²SCAN+rVV10": -12.8, "PBEsol": -12.4, "RPBE": -14.8}}, "under PH₃ and H₂": {"100 °C": {"r²SCAN": -35.4, "r²SCAN+rVV10": -33.7, "PBEsol": -34.2, "RPBE": -37.4}, "400 °C": {"r²SCAN": -19.5, "r²SCAN+rVV10": -18.5, "PBEsol": -18.8, "RPBE": -20.5}, "800 °C": {"r²SCAN": -11.9, "r²SCAN+rVV10": -11.3, "PBEsol": -11.5, "RPBE": -12.6}}}, "r²SCAN's lowest form": {"form": "The guest is on a site of C, 0.01 Å from its centre. An atom of C (3.1 Å from the guest) lies off the sites, or shares one.", "guest's nearest atoms' distances, Å": {"Mo": [2.27, 2.27, 2.28, 2.28, 2.3, 2.3]}, "guest's Bader charge, e": -1.04, "guest's Bader volume, Å³": 13.9, "quanta of the guest's vibrations, meV": [53, 58, 59], "relaxation volume, Å³": 15.6, "strain energy of the fixed cell, eV": 0.13, "atoms around the guest (x y z from it, Å)": "Mo 1.30 1.55 1.02; Mo -1.30 1.55 -1.02; Mo 1.30 0.09 -1.87; Mo -1.30 0.09 1.87; Mo 1.24 -1.69 0.94; Mo -1.24 -1.69 -0.94; C 0.00 1.53 -2.65; C 0.00 1.53 2.65; C 0.00 -3.11 0.00"}, "other low forms": [{"static energy over that form, eV": {"r²SCAN": 0.08, "r²SCAN+rVV10": 0.09, "PBEsol": 0.06, "RPBE": 0.05}, "in r²SCAN": {"form": "The guest is on a site of C, 0.03 Å from its centre. An atom of C (3.1 Å from the guest) lies off the sites, or shares one.", "guest's nearest atoms' distances, Å": {"Mo": [2.27, 2.27, 2.28, 2.28, 2.3, 2.3]}, "guest's Bader charge, e": -1.02, "guest's Bader volume, Å³": 13.8, "quanta of the guest's vibrations, meV": [51, 57, 60], "relaxation volume, Å³": 15.8, "strain energy of the fixed cell, eV": 0.14, "atoms around the guest (x y z from it, Å)": "Mo 1.29 1.56 1.02; Mo 1.15 -1.70 0.97; Mo -1.33 0.08 1.85; Mo -1.32 1.56 -1.02; Mo 1.26 0.03 -1.93; Mo -1.30 -1.63 -0.98; C -0.03 1.52 2.65; C -0.04 1.52 -2.67; C -0.02 -1.55 -2.66"}}, {"static energy over that form, eV": {"r²SCAN": 0.1, "r²SCAN+rVV10": 0.1, "PBEsol": 0.07, "RPBE": 0.06}, "in r²SCAN": {"form": "The guest is on a site of C, 0.03 Å from its centre. An atom of C (3.1 Å from the guest) lies off the sites, or shares one.", "guest's nearest atoms' distances, Å": {"Mo": [2.27, 2.27, 2.28, 2.28, 2.31, 2.31]}, "guest's Bader charge, e": -1.0, "guest's Bader volume, Å³": 13.8, "quanta of the guest's vibrations, meV": [49, 58, 58], "relaxation volume, Å³": 15.8, "strain energy of the fixed cell, eV": 0.14, "atoms around the guest (x y z from it, Å)": "Mo 1.19 -1.67 0.98; Mo -1.19 -1.67 -0.98; Mo 1.29 0.08 -1.87; Mo -1.29 0.08 1.87; Mo 1.28 1.66 0.98; Mo -1.28 1.66 -0.98; C 0.00 3.06 0.00; C -0.01 1.54 -2.65; C 0.01 1.54 2.65"}}]}, "at the C vacancy": {"lone vacancy's formation energy, eV": {"r²SCAN": 1.02, "r²SCAN+rVV10": 1.03, "PBEsol": 1.08, "RPBE": 0.96}, "solution energy, with the making of the vacancy, eV": {"from P₂ gas": {"static": {"r²SCAN": 0.72, "r²SCAN+rVV10": 0.6, "PBEsol": 0.6, "RPBE": 1.03}, "with zero-point energies": {"r²SCAN": 0.78, "r²SCAN+rVV10": 0.66, "PBEsol": 0.66, "RPBE": 1.09}}, "from PH₃, leaving H₂": {"static": {"r²SCAN": 1.69, "r²SCAN+rVV10": 1.58, "PBEsol": 1.68, "RPBE": 1.84}, "with zero-point energies": {"r²SCAN": 1.54, "r²SCAN+rVV10": 1.42, "PBEsol": 1.53, "RPBE": 1.69}}}, "binding energy, eV": {"static": {"r²SCAN": 2.0, "r²SCAN+rVV10": 2.0, "PBEsol": 1.99, "RPBE": 1.95}, "with zero-point energies": {"r²SCAN": 2.0, "r²SCAN+rVV10": 2.0, "PBEsol": 1.99, "RPBE": 1.95}}, "agreement": "r²SCAN, r²SCAN+rVV10, PBEsol and RPBE put the static binding energy from 1.95 to 2.00 eV, a spread of 3% of r²SCAN's value.", "log₁₀ of the vacancies per host atom that would trap half of the guests": {"100 °C": {"r²SCAN": -27.4, "r²SCAN+rVV10": -27.5, "PBEsol": -27.2, "RPBE": -26.6}, "400 °C": {"r²SCAN": -15.2, "r²SCAN+rVV10": -15.3, "PBEsol": -15.1, "RPBE": -14.7}, "800 °C": {"r²SCAN": -9.5, "r²SCAN+rVV10": -9.5, "PBEsol": -9.4, "RPBE": -9.2}}, "in r²SCAN": {"form": "The guest is on a site of C, 0.01 Å from its centre.", "guest's nearest atoms' distances, Å": {"Mo": [2.27, 2.27, 2.28, 2.28, 2.28, 2.28]}, "guest's Bader charge, e": -1.05, "guest's Bader volume, Å³": 13.9, "quanta of the guest's vibrations, meV": [52, 58, 60], "relaxation volume, Å³": 10.7, "strain energy of the fixed cell, eV": 0.06, "atoms around the guest (x y z from it, Å)": "Mo -1.30 1.56 1.02; Mo 1.30 1.56 -1.02; Mo -1.19 -1.67 0.98; Mo 1.19 -1.67 -0.98; Mo -1.29 0.09 -1.87; Mo 1.29 0.09 1.87; C -0.01 1.53 2.66; C 0.01 1.53 -2.66"}}, "at the Mo vacancy": {"lone vacancy's formation energy, eV": {"r²SCAN": 2.5, "r²SCAN+rVV10": 2.67, "PBEsol": 2.91, "RPBE": 2.43}, "solution energy, with the making of the vacancy, eV": {"from P₂ gas": {"static": {"r²SCAN": 1.63, "r²SCAN+rVV10": 1.5, "PBEsol": 1.44, "RPBE": 1.89}, "with zero-point energies": {"r²SCAN": 1.65, "r²SCAN+rVV10": 1.53, "PBEsol": 1.46, "RPBE": 1.92}}, "from PH₃, leaving H₂": {"static": {"r²SCAN": 2.6, "r²SCAN+rVV10": 2.48, "PBEsol": 2.51, "RPBE": 2.69}, "with zero-point energies": {"r²SCAN": 2.41, "r²SCAN+rVV10": 2.29, "PBEsol": 2.32, "RPBE": 2.52}}}, "binding energy, eV": {"static": {"r²SCAN": 2.58, "r²SCAN+rVV10": 2.74, "PBEsol": 2.99, "RPBE": 2.55}, "with zero-point energies": {"r²SCAN": 2.62, "r²SCAN+rVV10": 2.77, "PBEsol": 3.02, "RPBE": 2.59}}, "agreement": "r²SCAN, r²SCAN+rVV10, PBEsol and RPBE put the static binding energy from 2.55 to 2.99 eV, a spread of 17% of r²SCAN's value.", "log₁₀ of the vacancies per host atom that would trap half of the guests": {"100 °C": {"r²SCAN": -36.0, "r²SCAN+rVV10": -38.2, "PBEsol": -41.5, "RPBE": -35.6}, "400 °C": {"r²SCAN": -20.3, "r²SCAN+rVV10": -21.5, "PBEsol": -23.3, "RPBE": -20.0}, "800 °C": {"r²SCAN": -13.0, "r²SCAN+rVV10": -13.7, "PBEsol": -14.8, "RPBE": -12.7}}, "in r²SCAN": {"form": "The guest lies 1.0 Å from the nearest site, which is one of Mo. Sites with no atom of their own within 0.7 Å: Mo (1.0 Å from the guest), C (1.2 Å from the guest). An atom of C (3.2 Å from the guest) lies off the sites, or shares one.", "guest's nearest atoms' distances, Å": {"Mo": [2.36, 2.36, 2.47, 2.53, 2.97, 3.05], "C": [2.8, 2.8]}, "guest's Bader charge, e": -0.74, "guest's Bader volume, Å³": 16.6, "quanta of the guest's vibrations, meV": [25, 37, 38], "relaxation volume, Å³": 2.7, "strain energy of the fixed cell, eV": 0.0, "atoms around the guest (x y z from it, Å)": "Mo 0.34 -0.77 2.20; Mo 0.32 -2.29 -0.48; Mo -1.97 -0.67 -1.33; Mo -1.99 0.85 1.31; C 1.47 2.35 0.38; C 1.46 0.85 -2.23; Mo 2.57 -0.67 -1.33; Mo 2.64 0.89 1.24; Mo 0.30 2.33 2.10; C -3.10 -0.70 0.42; Mo 0.35 -0.72 -3.11; C -0.86 -2.21 -2.23; Mo -2.02 -2.24 1.28; C 1.47 0.83 2.99; Mo -2.11 2.38 -1.35"}}}, "notes_on_the_results": {"doubts": ["This crystal has empty places, and in the lowest interstitial at least one of its atoms has left its own site, which may take a high barrier. By the quicker settings, the guest in the undisturbed crystal lies about 0.3 eV higher, and would have a higher solution energy, a stronger binding to vacancies and perhaps a lower barrier, by up to that much."]}, "run_times": ["a perfect crystal, relaxed in r²SCAN in VASP, 4 runs (1 to 12 atoms): 68 to 1,461 s each on 32 vCPUs (AMD EPYC, Intel Xeon).", "a perfect crystal, relaxed in PBEsol in VASP, 3 runs (1 to 12 atoms): 40 to 819 s each on 32 vCPUs (AMD EPYC).", "a perfect crystal, relaxed in RPBE in VASP, 3 runs (1 to 12 atoms): 35 to 902 s each on 32 vCPUs (AMD EPYC, Intel Xeon).", "a perfect crystal, relaxed in r²SCAN+rVV10 in VASP, 3 runs (1 to 12 atoms): 50 to 835 s each on 32 vCPUs (AMD EPYC, Intel Xeon).", "a reference gas, relaxed in r²SCAN in VASP, with its vibrations, 3 runs (2 to 4 atoms): 186 to 377 s each on 16 vCPUs (AMD EPYC).", "a reference gas, relaxed in PBEsol in VASP, with its vibrations, 3 runs (2 to 4 atoms): 65 to 195 s each on 16 vCPUs (AMD EPYC, Intel Xeon).", "a reference gas, relaxed in RPBE in VASP, with its vibrations, 3 runs (2 to 4 atoms): 90 to 153 s each on 16 vCPUs (AMD EPYC).", "a reference gas, relaxed in r²SCAN+rVV10 in VASP, with its vibrations, 3 runs (2 to 4 atoms): 446 to 859 s each on 16 vCPUs (AMD EPYC).", "single points in r²SCAN and r²SCAN+rVV10 in VASP, with Bader charges by critic2, and r²SCAN's levels on the fine mesh, 14 runs (143 to 145 atoms): 6,615 to 26,543 s each on 32 vCPUs (AMD EPYC, Intel Xeon).", "a PBEsol single point in VASP, on the coarse mesh, 14 runs (143 to 145 atoms): 1,080 to 3,101 s each on 16 vCPUs (AMD EPYC, Intel Xeon).", "a RPBE single point in VASP, on the coarse mesh, 14 runs (143 to 145 atoms): 922 to 3,221 s each on 16 vCPUs (AMD EPYC, Intel Xeon).", "a search for forms and paths with the learned potential PET-OMat-S 1.0, which only proposes structures (145 atoms): 3,483 s on 8 vCPUs (AMD EPYC).", "a search for forms and paths with the learned potential PET-MAD-S 1.6, which only proposes structures (145 atoms): 2,101 s on 8 vCPUs (Intel Xeon).", "the choice of the next runs, with any further paths from the learned potential PET-OMat-S 1.0, 10 runs: 3 to 480 s each on 4 vCPUs (AMD EPYC, Intel Xeon).", "a r²SCAN single point in VASP, to screen a proposed structure, 99 runs (143 to 145 atoms): 1,073 to 2,937 s each on 16 vCPUs (AMD EPYC, Intel Xeon).", "a r²SCAN relaxation in VASP, with the guest's force constants, 10 runs (144 to 145 atoms): 3,424 to 8,994 s each on 32 vCPUs (AMD EPYC, Intel Xeon).", "a r²SCAN search for a saddle in VASP, with the guest's force constants and a descent to its ends, 11 runs (145 atoms): 3,412 to 33,754 s each on 32 vCPUs (AMD EPYC, Intel Xeon).", "PBEsol single points in VASP, with and without spin, 4 runs (144 to 145 atoms): 3,192 to 5,769 s each on 16 vCPUs (AMD EPYC, Intel Xeon).", "a search for single sites' forms with the learned potential PET-MAD-S 1.6, which only proposes structures, 2 runs (143 atoms): 380 to 701 s each on 4 vCPUs (AMD EPYC, Intel Xeon).", "a search for single sites' forms with the learned potential PET-OMat-S 1.0, which only proposes structures, 2 runs (143 atoms): 536 to 617 s each on 4 vCPUs (AMD EPYC).", "a r²SCAN relaxation in VASP, 2 runs (143 atoms): 2,231 to 2,242 s each on 32 vCPUs (AMD EPYC, Intel Xeon).", "a search for the guest's forms at a vacancy with the learned potential PET-OMat-S 1.0, which only proposes structures, 4 runs (144 atoms): 324 to 408 s each on 8 vCPUs (AMD EPYC).", "a search for the guest's forms at a vacancy with the learned potential PET-MAD-S 1.6, which only proposes structures, 2 runs (144 atoms): 283 to 431 s each on 8 vCPUs (AMD EPYC, Intel Xeon)."]}